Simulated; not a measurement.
{"property": "local vibrational modes of a defect", "host": "wurtzite GaN", "formula": "GaN", "defect": "Li on a site of Ga paired with Mg on a site of Ga", "symbol": "Li_Ga–Mg_Ga", "charge": "-1", "space_group_of_the_host": "P6_3mc", "series": ["Local modes of Li on a site of Ga paired with another defect, in wurtzite GaN", "Local modes of Li_Ga–Mg_Ga in wurtzite GaN, by charge", "Local modes of Li_Ga–Mg_Ga(-1) across hosts"], "method": "Every value is calculated by DFT, and not measured, in the plane-wave PAW program VASP 6.6.1, and is in the meta-GGA r²SCAN unless it's under another method's name. The cell has 72 sites, on the lattice of r²SCAN in our DFT code, with one mean-value k-point, a cutoff of 500 eV and the PAW files Ga_d_GW, Li_sv_GW, Mg and N_GW_new. Its charge has a uniform background, and its forces no correction for that. Each run began with a rough one in PBEsol, from neutral atoms, whose mismatch in charge can set off a BRMIX warning there. The form and spin that it starts from were the lowest at this charge in HSE06, in a search of many sites, shapes and spins in our DFT code, on an earlier build, in which this charge is stable for some Fermi levels. That leaves out states whose carrier spreads into the host's bands. Such a search misses a lower form in about 4% of cases. r²SCAN relaxed that start, and moved the light atom (Li#1) by ±0.02 Å along three axes. The other force constants began as the perfect supercell's in r²SCAN, with guessed springs for new bonds. Those that a local mode needs were then calculated, by further moves along it, until at least 95% of it lay along calculated moves. That analysis is by our own code. To compare methods, the screened hybrid HSE06 and the GGAs PBEsol and RPBE were each set to relax the defect in that cell, and to move it there along the highest of those modes, up to three (only the highest of a degenerate set), allowing for a small change in their shape. All keep that one lattice. Each method's own would change its values. There is no dispersion term, spin–orbit coupling, temperature or zero-point expansion of the lattice.", "lab_check": "For modes of heavier atoms, r²SCAN passed a check against 45 measured lines in semiconductors, with none in an oxide. It found no mode for one. Its harmonic values of the rest were 2.0% off on average and 9% at worst, and its changes between defects in one host were 8% off, with the right sign in 269 of the 270 that were over 3%. HSE06 was about 2% off, and PBEsol and RPBE 3 to 4% too low. Over both H and heavier atoms, 45 isotope shifts were 4.6% off. Most of the measured lines were read in abstracts, reviews and tables, and no mode in a gap of the host's bands was among them.", "known_error": "In 95 defects in oxides, nitrides and other crystals with wide gaps, a cell of about twice this size changed local modes by 0.5% on average and 2.6% at most, but for one that relaxed otherwise. A 2×2×2 k-mesh changed those of about 120 defects by 0.2% on average and 3% at most. Harder PAW files at 950 eV changed 115 defects' modes by 0.5% on average and 7% at most. Moving every atom changed three defects' by at most 0.2%. A mode near a band's edge can count as local in one cell and not in another, and one can be missed if it's weakly localised, above all in a gap, or if it lies mostly on a displaced neighbour. Under 1,000 cm⁻¹ HSE06's values, which come from its forces, are now and then rough. ", "definitions": "A local mode here lies outside the perfect crystal's phonon bands (over 1% above their top, or in a gap and 2.5% clear of them), and has at least 30% of its kinetic energy on the light atoms and their neighbours. The defect's other atoms may have modes of their own, which are given apart, and only where they were calculated and lie over 2% above the bands. The point group is that of the atoms within about 3 Å of the defect, to 0.05 Å. Modes that it makes degenerate are given as one, at their mean, since the cell's shape and its k-points can split them, and can lower the point group too. Wavenumbers are harmonic unless they're called anharmonic, and are for each element's commonest isotope. Whether a mode shows in infrared absorption or Raman scattering isn't calculated. A light atom's force constants and own wavenumbers are with every other atom held, along its three principal axes, and aren't lines of a spectrum. Its quartiles are those of the wavenumbers among which its kinetic energy along that axis is shared once all atoms move. Inside the host's bands these are rough, since they rest mostly on the perfect crystal's force constants, and are no sharp lines. A small v is a vacancy.", "notes": ["In r²SCAN an empty level lies only 0.24 eV above a filled one of the same spin, which can soften its modes too much.", "HSE06 has no values, as by our test it relaxed to another structure, or put the unpaired electrons elsewhere."], "structure_in_r²SCAN": {"shape": "One Mg lies on a 4-fold site of Ga, with 4 N at 2.01 to 2.06 Å. One Li lies on a 4-fold site of Ga, with 4 N at 1.95 to 2.18 Å. Those two atoms are 3.21 Å apart.", "point_group": "C1, but within 0.15 Å of Cs", "atoms_Å": {"Li#1": "0.000 0.000 0.000", "N#2": "0.046 -1.877 -0.538", "N#3": "-1.640 1.009 -0.561", "N#4": "1.704 0.986 -0.560", "N#5": "0.128 -0.025 2.171", "Mg#6": "-1.584 0.968 2.617", "Ga#7": "-1.530 -2.716 0.096", "Ga#8": "0.041 -1.810 -2.445"}, "largest_force_left_eV/Å": 0.007}, "electrons_in_r²SCAN": {"net_spin_μB": 2, "moments_in_the_atoms'_spheres_μB": {"N#2": 0.07, "N#3": 0.18, "N#4": 0.19, "N#5": 0.55}, "least_gap_within_one_spin_at_the_k_point_eV": 0.24, "energies_of_other_net_spins_above_it_unrelaxed_eV": {"0 μB, with every electron paired (opposed spins weren't tried, and may lie lower)": 0.4, "4 μB": 3.62}}, "top_of_the_host's_phonon_bands_in_r²SCAN": "742 cm⁻¹, from the force constants of a perfect cell of 156 sites. Those lack the long-range field of the longest longitudinal optical waves, which may lie higher, or in a gap. Without that field a gap among the optical bands can also close, and a mode in it then isn't listed.", "local_modes": [{"r²SCAN_wavenumber_cm⁻¹": 483, "degeneracy": 1, "lies": "in the gap between the host's phonon bands, from 342 to 538 cm⁻¹", "motion": "It's mostly a motion of other atoms, with under a tenth of its kinetic energy on Li#1.", "shares_of_its_kinetic_energy": {"N#4": 0.28, "N#3": 0.27, "N#2": 0.17, "Li#1": 0.07}, "moves_for_a_longest_of_1": {"Li#1": "-0.03 -0.49 0.47", "N#2": "-0.02 -0.71 -0.31", "N#3": "-0.83 0.37 -0.35", "N#4": "0.82 0.44 -0.37", "N#5": "-0.03 0.03 0.26", "Mg#6": "0.06 -0.04 -0.10", "Ga#7": "0.06 0.07 0.00", "Ga#8": "0.01 0.04 0.08"}, "changes_of_bonds_with_those_moves": {"Li#1–N#2": 0.42, "Li#1–N#3": 1.32, "Li#1–N#4": 1.38, "Li#1–N#5": -0.21}, "isotopes_in_r²SCAN": [{"change": "⁶Li in place of ⁷Li at Li#1", "wavenumber_cm⁻¹": 486, "shift_cm⁻¹": 2.6}], "by_method_cm⁻¹": {"r²SCAN": 483, "PBEsol": 461, "RPBE": 483}, "methods'_range_as_%_of_their_mean": 4.7}, {"r²SCAN_wavenumber_cm⁻¹": 459, "degeneracy": 1, "lies": "in the gap between the host's phonon bands, from 342 to 538 cm⁻¹", "shares_of_its_kinetic_energy": {"N#3": 0.31, "N#4": 0.29, "Li#1": 0.22}, "moves_for_a_longest_of_1": {"Li#1": "0.99 0.01 0.15", "N#3": "-0.72 0.33 -0.31", "N#4": "-0.68 -0.33 0.32"}, "changes_of_bonds_with_those_moves": {"Li#1–N#3": 1.68, "Li#1–N#4": -1.6, "Li#1–N#5": -0.19}, "direction_of_Li#1's_move": "82° from the c axis", "isotopes_in_r²SCAN": [{"change": "⁶Li in place of ⁷Li at Li#1", "wavenumber_cm⁻¹": 469, "shift_cm⁻¹": 10.0}], "by_method_cm⁻¹": {"r²SCAN": 459, "PBEsol": 453, "RPBE": 492}, "methods'_range_as_%_of_their_mean": 8.3}, {"r²SCAN_wavenumber_cm⁻¹": 411, "degeneracy": 1, "lies": "in the gap between the host's phonon bands, from 342 to 538 cm⁻¹", "motion": "It's mostly a motion of other atoms, with under a tenth of its kinetic energy on Li#1.", "shares_of_its_kinetic_energy": {"N#5": 0.5, "Mg#6": 0.24, "Li#1": 0.06, "N#2": 0.03}, "moves_for_a_longest_of_1": {"Li#1": "-0.34 0.23 -0.28", "N#2": "0.00 0.21 0.08", "N#4": "-0.09 -0.04 0.05", "N#5": "0.04 -0.01 1.00", "Mg#6": "0.41 -0.24 -0.23"}, "changes_of_bonds_with_those_moves": {"Li#1–N#3": -0.42, "Li#1–N#5": 1.3}, "isotopes_in_r²SCAN": [{"change": "⁶Li in place of ⁷Li at Li#1", "wavenumber_cm⁻¹": 413, "shift_cm⁻¹": 2.5}, {"change": "¹⁵N in place of ¹⁴N at N#5", "wavenumber_cm⁻¹": 404, "shift_cm⁻¹": -6.7}], "by_method_cm⁻¹": {"r²SCAN": 411, "PBEsol": 423, "RPBE": 443}, "methods'_range_as_%_of_their_mean": 7.5}, {"r²SCAN_wavenumber_cm⁻¹": 393, "degeneracy": 1, "lies": "in the gap between the host's phonon bands, from 342 to 538 cm⁻¹", "shares_of_its_kinetic_energy": {"Li#1": 0.37, "N#2": 0.15, "N#4": 0.12, "Ga#7": 0.07, "Ga#8": 0.07, "N#3": 0.02}, "moves_for_a_longest_of_1": {"Li#1": "0.46 0.85 0.27", "N#2": "0.01 0.42 0.17", "N#3": "-0.14 0.09 -0.06", "N#4": "0.33 0.19 -0.14", "N#5": "0.00 -0.02 -0.06", "Mg#6": "-0.01 0.09 -0.01", "Ga#7": "-0.10 -0.10 0.02", "Ga#8": "0.00 -0.03 -0.13"}, "changes_of_bonds_with_those_moves": {"Li#1–N#2": 0.43, "Li#1–N#3": 0.2, "Li#1–N#4": -0.31, "Li#1–N#5": -0.35}, "direction_of_Li#1's_move": "74° from the c axis", "isotopes_in_r²SCAN": [{"change": "⁶Li in place of ⁷Li at Li#1", "wavenumber_cm⁻¹": 403, "shift_cm⁻¹": 10.5}]}, {"r²SCAN_wavenumber_cm⁻¹": 365, "degeneracy": 1, "lies": "in the gap between the host's phonon bands, from 342 to 538 cm⁻¹", "shares_of_its_kinetic_energy": {"Li#1": 0.46, "Mg#6": 0.1, "N#3": 0.09}, "moves_for_a_longest_of_1": {"Li#1": "0.88 -0.25 0.40", "N#2": "-0.01 -0.09 -0.03", "N#3": "0.26 -0.14 0.08", "N#4": "0.07 0.05 -0.01", "N#5": "0.07 -0.04 0.06", "Mg#6": "0.17 -0.14 0.13"}, "changes_of_bonds_with_those_moves": {"Li#1–N#3": 0.65, "Li#1–N#4": -0.42, "Li#1–N#5": -0.38}, "direction_of_Li#1's_move": "67° from the c axis", "isotopes_in_r²SCAN": [{"change": "⁶Li in place of ⁷Li at Li#1", "wavenumber_cm⁻¹": 378, "shift_cm⁻¹": 12.9}]}], "light_atoms_in_r²SCAN": [{"atom": "Li#1", "neighbours_Å": {"N#2": 1.953, "N#3": 2.006, "N#4": 2.047, "N#5": 2.175}, "principal_axes": [{"axis": "-0.03 -1.00 -0.07", "force_constant_eV/Å²": 6.02, "own_wavenumber_cm⁻¹": 483, "quartiles_cm⁻¹": [390, 530, 550]}, {"axis": "0.97 -0.04 0.26", "force_constant_eV/Å²": 3.89, "own_wavenumber_cm⁻¹": 388, "quartiles_cm⁻¹": [360, 360, 410]}, {"axis": "-0.26 -0.06 0.96", "force_constant_eV/Å²": 2.82, "own_wavenumber_cm⁻¹": 331, "quartiles_cm⁻¹": [310, 340, 340]}]}], "bonds_by_method_Å": {"mean from Li#1 to N#2 and N#3": {"r²SCAN": 1.979, "PBEsol": 2.002, "RPBE": 1.973}}, "host_crystal": {"primitive_cell_Å": ["3.1839 0.0000 0.0000", "-1.5920 2.7574 0.0000", "0.0000 0.0000 5.1846"], "supercell_matrices": {"72 sites": [[-2, 1, 1], [2, -1, 1], [3, 3, 1]]}}, "run_times": ["r²SCAN relaxation, force constants and local modes, in VASP, in the small cell (72 atoms): 7,875 s on 16 vCPUs (AMD EPYC).", "HSE06 relaxation and displacements, in VASP, in the small cell (72 atoms): 12,774 s on 32 vCPUs (AMD EPYC).", "PBEsol relaxation and displacements, in VASP, in the small cell (72 atoms): 1,534 s on 16 vCPUs (AMD EPYC).", "RPBE relaxation and displacements, in VASP, in the small cell (72 atoms): 1,806 s on 16 vCPUs (AMD EPYC).", "r²SCAN single point at another spin, in VASP, in the small cell, 2 runs (72 atoms): 105 to 247 s each on 16 vCPUs (AMD EPYC, Intel Xeon)."]}